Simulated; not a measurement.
{"formula": "Cm5Re2O12", "space_group": "C2/m", "property": "a calculation that gave no result", "of": {"calculation": "a fit to the energies of spin orders", "settings": {"transition": "Néel"}}, "method": {"name": "a fit to the energies of spin orders, for the crystal as relaxed in r²SCAN", "program": "The DFT code for the ground state"}, "notes": ["The remaining notes are on the crystal's structure and ground state.", "Nearly all the compounds of Cm from which the hull is built are copies of like elements' compounds, so a missing competing phase is likelier than usual.", "The magnetic orders were compared without spin–orbit coupling, which is strong on Re, and can change which is lowest.", "r²SCAN can choose the wrong magnetic order, or give one to a crystal that really has none."], "caution": "The crystal's structure or ground state is in some doubt; see the notes after the results.", "structure": {"cell": {"a": 12.774, "b": 5.713, "c": 7.74, "beta": 107.87}, "sites": [["Cm", "2a", 0, 0, 0], ["Cm", "4i", 0.3064, 0, 0.1439], ["Cm", "4i", 0.3129, 0, 0.67], ["Re", "4h", 0, 0.2154, 0.5], ["O", "4i", 0.0005, 0, 0.7005], ["O", "4i", 0.499, 0, 0.3323], ["O", "8j", 0.1555, 0.2522, 0.0766], ["O", "8j", 0.1602, 0.2482, 0.5796]], "relaxed_in": "r²SCAN", "starting_structure": "a guess, made by putting other elements into another crystal's structure, with its cell estimated from like compounds, by learned potentials and a fit to DFT's volumes"}, "ground_state": {"method": "r²SCAN", "program": "dft", "energy_above_hull_meV_per_atom": 6, "magnetic_order": "antiferromagnetic", "kind_of_order_is_decided_in_this_method": false}, "notes_on_the_results": {"notes": ["The calculation in r²SCAN gave no ordering temperature. The couplings were to be fitted to the energies of collinear orders. 14 runs were made, in cells of up to 38 atoms, of which 12 are left out, for moments that changed their sizes or directions. The k-meshes have 36 to 45 points. That leaves too few to fix the couplings, so there are no values. Spins that turn over or change size with their order don't follow a Heisenberg model.", "The remaining notes are on the crystal's structure and ground state.", "The magnetic order is undecided, since the lowest states are too close to rank with confidence.", "The ground state's band edges weren't searched for again with spin–orbit coupling, so its gap with that may be too wide.", "Without a U, the gap in r²SCAN of a compound with moments on an open d shell can be several times too narrow."]}, "run_times": {"this_calculation": ["r²SCAN single point, 14 runs (spin-polarised): from 18 s (19 atoms, 72 k-points) to 2.3 min (38 atoms, 45 k-points) on 16 vCPUs, summing to 16 min."]}}